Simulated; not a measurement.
{"material": "amorphous Ge₁₇Se₈₃", "family": "chalcogenide glasses", "design": {"Ge": 17, "As": 0, "Sb": 0, "Si": 0, "Ga": 0, "chalcogens": {"Se": 100}}, "nominal_atomic_percent": {"Ge": 17, "Se": 83.0}, "method": "One small cell of this glass, which a learned potential quenched from the melt. r²SCAN-D3 in the DFT code relaxed the atoms without spin, in a cell whose volume the potential had set, and HSE06 was run on the result. A gap lies between a cell's highest filled and lowest empty levels at Γ. The gap without tail states leaves about four orbitals per hundred atoms out of each band. The formation energy is from the elements' crystals, with no correction. The quench is many orders of magnitude faster than any real melt's, and the glass has no hydrogen or pores, so a deposited film may be denser or lighter. This composition may crystallise or unmix when it is really melted. In tests r²SCAN-D3 lowered the potential's resting cells by 20 to 75 meV/atom, so the potential's structures are approximate.", "check_against_measurements": "None of these values has been checked against measurements.", "atoms_in_the_cell": {"Ge": 14, "Se": 67}, "shows_crystalline_order": false, "formation_energy_ev_per_atom": -0.057, "r2scan_gap_ev": 1.009, "r2scan_gap_without_tail_states_ev": 1.574, "hse06_gap_ev": 1.65, "hse06_gap_without_tail_states_ev": 2.2, "relaxation": {"converged": true, "steps": 23, "energy_change_ev": -2.434, "largest_force_left_ev_per_angstrom": 0.057}, "structure_from_the_learned_potential": {"cubic_cell_side_angstrom": 13.757, "positions_angstrom": {"Ge": [[4.727, 3.695, 7.135], [11.647, 2.707, 8.198], [12.172, 13.619, 6.351], [1.428, 8.694, 6.155], [6.34, 1.046, 8.697], [5.719, 9.387, 3.282], [11.605, 4.795, 10.502], [1.899, 11.465, 13.225], [7.817, 0.239, 2.081], [3.595, 8.778, 1.025], [4.089, 10.193, 6.548], [9.093, 7.342, 10.174], [3.557, 5.253, 13.131], [3.271, 3.635, 10.466]], "Se": [[7.275, 8.23, 7.103], [8.733, 8.921, 5.373], [10.345, 11.037, 7.847], [10.204, 0.822, 5.453], [11.638, 5.902, 5.929], [1.214, 5.111, 1.991], [7.449, 9.77, 12.305], [12.374, 0.48, 8.616], [10.419, 0.774, 12.766], [5.587, 0.188, 6.614], [10.162, 11.385, 1.657], [2.949, 1.317, 9.976], [3.11, 4.865, 8.428], [13.747, 8.066, 7.948], [8.37, 6.401, 8.098], [8.016, 6.152, 11.94], [10.303, 6.095, 3.988], [0.313, 0.484, 5.054], [5.284, 10.465, 1.198], [11.427, 7.157, 10.529], [13.61, 13.72, 1.436], [6.666, 3.362, 8.45], [3.016, 10.884, 9.892], [4.024, 7.561, 12.771], [5.145, 0.353, 0.265], [8.434, 3.535, 0.94], [5.311, 5.185, 5.358], [11.553, 8.124, 1.119], [5.157, 4.053, 11.852], [5.535, 0.728, 2.571], [11.019, 2.996, 5.898], [13.694, 12.55, 3.462], [8.216, 7.896, 13.506], [6.705, 4.583, 2.132], [7.475, 13.662, 13.509], [4.045, 7.72, 3.111], [8.355, 12.236, 7.342], [3.835, 1.713, 6.154], [11.929, 4.045, 12.755], [11.721, 8.138, 6.738], [1.629, 4.515, 11.955], [7.786, 8.185, 3.353], [7.028, 3.912, 4.376], [13.329, 4.179, 8.975], [3.47, 4.481, 1.625], [5.631, 11.05, 4.964], [11.786, 11.31, 5.995], [8.64, 9.684, 10.276], [5.032, 10.757, 8.677], [0.262, 11.489, 11.498], [8.507, 12.035, 3.24], [8.435, 13.756, 9.138], [11.418, 9.74, 2.832], [1.314, 5.755, 4.249], [11.83, 6.046, 2.199], [10.559, 12.52, 11.554], [12.475, 1.834, 12.217], [2.071, 13.583, 0.58], [9.847, 3.524, 9.531], [0.545, 7.969, 4.068], [3.942, 11.071, 12.053], [9.333, 2.036, 2.497], [5.064, 0.51, 10.627], [1.4, 9.72, 0.998], [12.066, 11.234, 12.836], [3.622, 7.863, 6.579], [1.91, 11.026, 6.161]]}}, "structure_relaxed_by_dft": {"cubic_cell_side_angstrom": 13.757, "positions_angstrom": {"Ge": [[4.824, 3.767, 6.818], [11.296, 2.622, 8.406], [12.304, 13.617, 6.438], [1.419, 8.503, 6.26], [6.427, 1.03, 8.332], [5.562, 9.227, 3.236], [11.437, 4.766, 10.692], [1.905, 11.521, 13.088], [7.649, 0.102, 1.805], [3.631, 8.738, 0.795], [4.069, 10.086, 6.661], [8.883, 7.325, 10.283], [3.433, 5.293, 12.726], [3.136, 3.57, 10.086]], "Se": [[7.303, 8.535, 7.299], [8.61, 9.094, 5.431], [10.477, 10.984, 8.163], [10.23, 0.608, 5.568], [11.623, 5.764, 5.688], [1.12, 4.985, 1.805], [7.557, 9.599, 12.756], [12.388, 0.546, 8.703], [11.426, 0.816, 13.577], [6.065, 0.409, 6.059], [10.63, 12.068, 2.434], [2.879, 1.194, 9.78], [2.931, 4.641, 7.949], [13.673, 7.624, 7.884], [8.143, 6.507, 8.163], [7.573, 6.164, 11.883], [10.403, 5.856, 3.714], [0.599, 0.532, 5.43], [5.388, 10.332, 1.117], [11.178, 7.109, 10.817], [0.041, 13.244, 1.877], [6.642, 3.377, 8.28], [2.96, 10.762, 9.803], [3.931, 7.608, 12.483], [5.277, 0.943, 13.64], [8.604, 3.639, 1.174], [5.649, 5.511, 5.391], [10.794, 8.732, 1.313], [5.033, 4.098, 11.395], [5.348, 0.423, 2.236], [10.538, 2.859, 6.14], [0.913, 12.495, 3.938], [8.332, 7.578, 13.615], [6.597, 4.248, 2.186], [7.368, 13.614, 13.198], [4.021, 7.491, 2.781], [8.429, 11.925, 7.653], [4.114, 1.696, 5.87], [12.072, 4.296, 12.928], [11.625, 7.874, 6.82], [1.513, 4.683, 11.427], [7.587, 8.022, 3.628], [7.36, 4.214, 4.467], [12.957, 4.226, 8.947], [3.32, 4.299, 1.139], [5.226, 10.986, 4.802], [11.979, 11.267, 6.321], [8.671, 9.671, 10.618], [5.054, 10.977, 8.614], [0.355, 11.526, 11.261], [8.303, 12.013, 3.128], [8.487, 0.111, 9.081], [11.451, 10.085, 3.211], [0.898, 5.736, 3.971], [11.735, 6.716, 1.905], [10.838, 12.983, 11.963], [13.128, 2.213, 12.719], [1.891, 13.632, 0.479], [9.69, 3.276, 10.059], [0.604, 8.129, 4.059], [3.978, 11.164, 11.955], [9.202, 1.781, 2.499], [5.035, 0.412, 10.192], [1.483, 9.806, 0.93], [12.108, 11.092, 12.463], [3.631, 7.756, 6.748], [1.799, 10.824, 6.697]]}}, "run_times": ["a learned potential's quench at 0.5 K/ps in LAMMPS, 4 melts to a run, 4 runs (400 atoms): 4,042 to 4,961 s each on 4 vCPUs (AMD EPYC, Intel Xeon).", "a learned potential's quench of 6 small cells in LAMMPS (81 atoms): 242 s on 4 vCPUs (AMD EPYC).", "r²SCAN-D3 relaxation, 6 runs (78 to 82 atoms): 288 to 398 s each on 16 vCPUs (AMD EPYC, Intel Xeon).", "r²SCAN-D3 single point, 6 runs (78 to 82 atoms): 11 to 29 s each on 16 vCPUs (AMD EPYC, Intel Xeon).", "HSE06 single point, 6 runs (78 to 82 atoms): 45 to 91 s each on 16 vCPUs (AMD EPYC, Intel Xeon)."]}